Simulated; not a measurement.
{"film": "amorphous InGaZnO₄", "defect": "an oxygen vacancy", "series": "Oxygen vacancies in amorphous InGaZnO₄, from site to site", "method": "Plane-wave PAW DFT in our DFT code, at the one k-point (¼, ¼, ¼) and at the film's own fixed lattice. r²SCAN found the structures, with the middle of a smooth cutoff at 330 eV in the searches and then at 540 eV. HSE06, DD-PBE0 and HISS are single points at those structures, at 510 eV. DD-PBE0 has 1/ε∞ = 0.276 of exact exchange, by the film's calculated ε∞, and HISS is a double range-separated hybrid. An even number of electrons was relaxed without spin, and then tested for a lower magnetic state in r²SCAN, but in the hybrids only at saddles with a narrow gap. \"HSE06, relaxed\" is no single point, but has each structure converged again in HSE06. At each charge DFT relaxed starting structures about the site, and for a full shell that stayed there a learned potential proposed more. The lowest form at the site was taken, which needn't be the lowest in the cell. Where hops were searched, it then settled, step by step, into any lower minimum that it reaches with its electrons kept, either over less than 0.2 eV or, if that minimum is no hop away, by a way no higher than its lowest hop. Values are for the settled form unless they say otherwise. A vacancy lies at that O site of the perfect film which is left over when all O are matched to those by the least movement, so it can move while trapped electrons stay on some of the same metals. An ionised one often settles at another site, and its main level then includes that move. Annealing, which wasn't done, would let an ionised one find lower sites and the glass close up further about it, and so raise its levels. A hop moves an O or H by over 1.5 Å to another site, or changes what an H is bonded to. It keeps any trapped electrons at every minimum and saddle on its way, and in r²SCAN has a barrier back of at least 0.15 eV. Its barrier is r²SCAN's highest saddle over the start, with no zero-point energy or correction for images. Where it has several, those within 0.1 eV of that one were tested too, and some lower ones, as where its prefactor is large. Its rate adds the waiting time over any of them that lengthens the wait by a quarter or more in some method. An untested one may still be the slowest. A rate is along that one way, and counts no time in any minimum but the start. A hop's end may fall further. A single hop may be undone, so these aren't the activation energies of diffusion. Climbing-image nudged elastic bands (NEBs) ran towards the likeliest neighbouring minima. A saddle was sought at each hump, and any that converged was relaxed down both sides, until saddles, or NEBs with no hump, joined the two ends, or a few rounds had run. The lowest hops found are given, with each sort of end in turn. Rates are from harmonic transition-state theory with quantum modes and no thermal expansion, times Skodje and Truhlar's tunnelling factor for a parabolic barrier. A prefactor is one saddle's rate divided by exp(−barrier/kT), so it includes the zero-point energy, which the barrier leaves out. Every method's rate has r²SCAN's prefactor, in which any other mode within 15 cm⁻¹ of zero counts as 15. The modes are the whole cell's, at the lower cutoff. Structures and charges are r²SCAN's. In, Ga and Zn count as bonded to O within 2.65, 2.35 and 2.5 Å, and to H within 2.45, 2.2 and 2.25. A bond to O is broken or made if it passes that by 0.15 Å on both sides. Coordinates are in Å from the O, the vacant site, the H or the middle of two H.", "film's_making": "The film is modelled by 8 cubic, periodic and stoichiometric cells of 168 atoms, with no surface and no hydrogen of their own. A learned potential cooled each from a melt, at 10 K/ps from 1,900 to 700 K, at no pressure. r²SCAN relaxed the cells to zero pressure, though a cube keeps a shear stress of about 1 GPa, and aged them: it put a vacancy (neutral, and +2) or a proton at each O, or a hydride beside each metal atom, relaxed, undid that and relaxed again, and kept any form that was over 0.04 eV lower with no O–O or metal–metal bond. A wider search can still find lower ones. A sputtered or ALD film isn't made so, and its structure may differ.", "known_errors": "At 34 sites r²SCAN's search was repeated with twice the effort and another seed. Of their 50 lowest barriers, 37 stayed within 0.05 eV. The rest moved by a median of 24%, and three several-fold, mostly as the defect began in another form. At the full cutoff and with opposite finite differences, 12 hops' r²SCAN prefactors moved by 0.08 of a decade (root mean square; 20%), but the harmonic approximation itself wasn't tested. Converged again in cells eight times as large, in r²SCAN at the lower cutoff, 61 barriers moved by 0.10 eV (root mean square; 12% of their mean), and most where the defect rearranges the film widely. Nine more had saddles whose filled level lay over r²SCAN's conduction edge or within 0.3 eV of it, and at least four of those ionised. Even with their electrons kept at the defect, the nine fell by 25% on average (17% in HSE06 at those structures), and two by over 75%. At the same structures, 31 r²SCAN barriers differed in VASP by 0.05 eV (root mean square; 6%). Against the RPA at the same structures, 36 barriers of defects with H were on average 12% lower in r²SCAN, and 7 to 8% in HSE06 and DD-PBE0, while HISS's scattered by 12%. For 24 of bare vacancies, the root mean square difference was 5% in HSE06 and DD-PBE0, 10% in r²SCAN and 14% in HISS. ", "lab_check": "We found no measured barrier or rate that is known to be this defect's, so these values are unchecked. Models of films' anneals and transistors' drift that were built on like calculations have missed their tests against measurements.", "cell": {"atoms": "In24 Ga24 Zn24 O96", "side_Å": 12.92, "film's_density_g/cm³": 5.84}, "site": "cell 3, site 72 (In2GaZn), an O that was chosen at random, apart from its cell's others", "charges": [{"charge": "+2", "start": {"vacant_O_site_in_the_perfect_film": {"its_metals_(and_how_many_O_each_has)": "Ga at 1.85 Å (4 O), Zn at 2.05 Å (4 O), In at 2.16 Å (6 O), In at 2.55 Å (5 O)", "Bader_charge_e": -1.3, "electron's_potential_energy_over_the_mean_at_O_eV": 0.01}}, "search": "12 relaxations at neighbouring places, 40 NEBs and 49 saddles", "hops": [{"hop": "the vacancy moves", "saddles_on_the_way": 2, "at_the_highest": "a rearrangement on the way", "film's_change": {"furthest_move": "O by 2.26 Å", "move_over_0.5_Å": "4 O, 1 Zn and 1 Ga", "bonds_broken": "2 In–O, 3 Ga–O and 2 Zn–O", "bonds_made": "2 In–O, 1 Ga–O and 2 Zn–O"}, "saddle": {"its_unstable_mode_moves_most": "O", "moving_O's_metals": "Ga at 1.86 Å (4 O), In at 2.05 Å (4 O), Zn at 2.29 Å (4 O)", "atoms_within_3.5_Å_of_the_moving_O_xyz": "O 0.00 0.00 0.00; Ga -0.25 1.40 1.19; In -0.77 -1.88 0.24; Zn 2.01 -0.03 -1.10; Ga -0.94 0.70 -2.25; O 0.93 0.85 -2.40; O 1.13 2.40 0.59; O -2.36 1.18 -1.17; O 0.83 -2.78 -0.72; O -0.01 1.00 2.95; O -0.72 -2.37 2.22; O -1.36 -0.96 -3.00; Zn -0.34 -0.88 3.33; O -1.44 2.92 1.19", "imaginary_wavenumber_cm⁻¹": 66}, "end": {"metals_about_the_emptied_site": "InGa2Zn"}, "end_over_the_start_eV": {"r²SCAN": -0.78, "HSE06": -0.83, "DD-PBE0": -0.85, "HISS": -1.03, "HSE06, relaxed": -0.79}, "barrier_eV": {"r²SCAN": 0.28, "HSE06": 0.28, "DD-PBE0": 0.29, "HISS": 0.3, "HSE06, relaxed": 0.28}, "barrier's_range_across_methods": {"eV": 0.02, "percent_of_their_mean": 6}, "zero-point_change_eV": -0.01, "other_saddles_that_slow_it": [{"over_r²SCAN's_highest_eV": {"r²SCAN": 0.0, "HSE06": -0.02, "DD-PBE0": -0.02, "HISS": -0.05}, "imaginary_wavenumber_cm⁻¹": 68, "zero-point_change_eV": 0.0, "prefactor_THz": {"100 °C": 6.9, "250 °C": 7.5, "400 °C": 7.8}}], "rates": {"100 °C": {"prefactor_THz": 14.0, "log10_of_the_rate_per_second": {"r²SCAN": 8.9, "HSE06": 9.0, "DD-PBE0": 8.9, "HISS": 9.0, "HSE06, relaxed": 9.0}, "range_in_decades": 0.1}, "250 °C": {"prefactor_THz": 15.0, "log10_of_the_rate_per_second": {"r²SCAN": 10.0, "HSE06": 10.1, "DD-PBE0": 10.0, "HISS": 10.1, "HSE06, relaxed": 10.1}, "range_in_decades": 0.1}, "400 °C": {"prefactor_THz": 15.0, "log10_of_the_rate_per_second": {"r²SCAN": 10.6, "HSE06": 10.7, "DD-PBE0": 10.6, "HISS": 10.7, "HSE06, relaxed": 10.7}, "range_in_decades": 0.1}}, "notes": ["Its rates count the other saddle given too, while the barrier and the prefactor beside them are those of r²SCAN's highest alone. A height over it is from single points at both saddles, as the search left them, with spin tested only at a narrow gap. Relaxed HSE06 takes HSE06's."]}, {"hop": "the vacancy moves", "saddles_on_the_way": 3, "at_the_highest": "a rearrangement on the way", "film's_change": {"furthest_move": "O by 2.83 Å", "move_over_0.5_Å": "6 O, 2 Ga, 1 In and 1 Zn", "bonds_broken": "3 In–O, 3 Ga–O and 1 Zn–O", "bonds_made": "3 In–O, 2 Ga–O and 3 Zn–O"}, "saddle": {"its_unstable_mode_moves_most": "O", "moving_O's_metals": "Ga at 1.81 Å (4 O), Ga at 1.86 Å (4 O), Zn at 2.37 Å (4 O)", "atoms_within_3.5_Å_of_the_moving_O_xyz": "O 0.00 0.00 0.00; Ga -1.57 -0.48 0.77; Ga 1.45 1.06 -0.50; Zn 0.97 -1.60 -1.45; Ga -1.14 2.11 -0.24; O 0.31 2.22 -1.44; O -2.09 -1.73 -0.50; O 2.49 -0.23 -1.27; O -2.54 1.14 0.67; O -0.35 -1.08 -2.69; O 2.04 1.94 0.98; O -1.39 -0.88 2.51; O 2.04 -0.78 2.52; Ga -2.25 -1.17 -2.41", "imaginary_wavenumber_cm⁻¹": 177}, "end": {"metals_about_the_emptied_site": "InGa2"}, "end_over_the_start_eV": {"r²SCAN": -1.62, "HSE06": -1.75, "DD-PBE0": -1.8, "HISS": -2.05, "HSE06, relaxed": -1.71}, "barrier_eV": {"r²SCAN": 0.4, "HSE06": 0.4, "DD-PBE0": 0.41, "HISS": 0.44, "HSE06, relaxed": 0.43}, "barrier's_range_across_methods": {"eV": 0.04, "percent_of_their_mean": 9}, "zero-point_change_eV": -0.01, "rates": {"100 °C": {"prefactor_THz": 6.3, "log10_of_the_rate_per_second": {"r²SCAN": 7.3, "HSE06": 7.4, "DD-PBE0": 7.3, "HISS": 6.8, "HSE06, relaxed": 7.1}, "range_in_decades": 0.5}, "250 °C": {"prefactor_THz": 6.2, "log10_of_the_rate_per_second": {"r²SCAN": 8.9, "HSE06": 8.9, "DD-PBE0": 8.8, "HISS": 8.5, "HSE06, relaxed": 8.7}, "range_in_decades": 0.4}, "400 °C": {"prefactor_THz": 6.1, "log10_of_the_rate_per_second": {"r²SCAN": 9.8, "HSE06": 9.8, "DD-PBE0": 9.7, "HISS": 9.5, "HSE06, relaxed": 9.6}, "range_in_decades": 0.3}}}, {"hop": "the vacancy moves", "saddles_on_the_way": 2, "at_the_highest": "a rearrangement on the way", "film's_change": {"furthest_move": "O by 3.03 Å", "move_over_0.5_Å": "4 O, 2 Zn, 1 Ga and 1 In", "bonds_broken": "1 In–O, 2 Ga–O and 3 Zn–O", "bonds_made": "2 In–O, 2 Ga–O and 2 Zn–O"}, "saddle": {"its_unstable_mode_moves_most": "O", "moving_O's_metals": "Zn at 1.84 Å (3 O), Zn at 1.98 Å (4 O), Zn at 2.11 Å (5 O)", "atoms_within_3.5_Å_of_the_moving_O_xyz": "O 0.00 0.00 0.00; Zn -1.02 1.36 -0.72; Zn 1.80 0.81 0.12; Zn -0.79 -1.87 0.58; O 1.82 -0.23 1.96; O -2.54 -1.38 -0.22; O 1.12 -2.71 0.24; In -0.04 0.19 2.96; O 0.24 2.95 -0.54; O -0.84 -1.67 2.53; In 1.19 -2.33 -1.79; O 2.21 1.29 -1.91", "imaginary_wavenumber_cm⁻¹": 99}, "end": {"metals_about_the_emptied_site": "InZn2"}, "end_over_the_start_eV": {"r²SCAN": -0.48, "HSE06": -0.55, "DD-PBE0": -0.57, "HISS": -0.69, "HSE06, relaxed": -0.51}, "barrier_eV": {"r²SCAN": 0.56, "HSE06": 0.6, "DD-PBE0": 0.61, "HISS": 0.66, "HSE06, relaxed": 0.62}, "barrier's_range_across_methods": {"eV": 0.1, "percent_of_their_mean": 16}, "zero-point_change_eV": -0.02, "other_saddles_that_slow_it": [{"over_r²SCAN's_highest_eV": {"r²SCAN": -0.04, "HSE06": -0.09, "DD-PBE0": -0.11, "HISS": -0.18}, "imaginary_wavenumber_cm⁻¹": 46, "zero-point_change_eV": 0.0, "prefactor_THz": {"100 °C": 2.5, "250 °C": 2.7, "400 °C": 2.8}}], "rates": {"100 °C": {"prefactor_THz": 4.6, "log10_of_the_rate_per_second": {"r²SCAN": 4.9, "HSE06": 4.6, "DD-PBE0": 4.4, "HISS": 3.8, "HSE06, relaxed": 4.2}, "range_in_decades": 1.1}, "250 °C": {"prefactor_THz": 4.4, "log10_of_the_rate_per_second": {"r²SCAN": 7.0, "HSE06": 6.8, "DD-PBE0": 6.7, "HISS": 6.3, "HSE06, relaxed": 6.6}, "range_in_decades": 0.7}, "400 °C": {"prefactor_THz": 4.3, "log10_of_the_rate_per_second": {"r²SCAN": 8.2, "HSE06": 8.1, "DD-PBE0": 8.0, "HISS": 7.7, "HSE06, relaxed": 7.9}, "range_in_decades": 0.5}}, "notes": ["Its rates count the other saddle given too, while the barrier and the prefactor beside them are those of r²SCAN's highest alone. A height over it is from single points at both saddles, as the search left them, with spin tested only at a narrow gap. Relaxed HSE06 takes HSE06's."]}]}, {"charge": "0", "start": {"vacant_O_site_in_the_perfect_film": {"its_metals_(and_how_many_O_each_has)": "Ga at 1.85 Å (4 O), Zn at 2.05 Å (4 O), In at 2.16 Å (6 O), In at 2.55 Å (5 O)", "Bader_charge_e": -1.3, "electron's_potential_energy_over_the_mean_at_O_eV": 0.01}, "trapped_electrons": {"of_the_highest_filled_level": "Ga with 3 O has 25% (and gains 0.79 e), In with 5 O has 13% (and gains 0.35 e)", "closest_of_those_metals": "Ga–In at 2.90 Å, against 3.56 in the perfect film"}}, "search": "13 relaxations at neighbouring places, 11 NEBs and 16 saddles", "ionising": "It can give electrons to the conduction band. In r²SCAN the lowest such way found has its top 0.59 eV over the start. That is only an upper bound, and has no rate, since the band lies well over its true edge at this k-point. That way is lower than any hop that was found at this charge, so in r²SCAN it would probably ionise first.", "hops": [{"hop": "the vacancy moves", "saddles_on_the_way": 1, "film's_change": {"furthest_move": "O by 2.38 Å", "move_over_0.5_Å": "2 O, 1 Ga and 1 In", "bonds_broken": "1 In–O", "bonds_made": "1 In–O, 1 Ga–O and 2 Zn–O"}, "saddle": {"its_unstable_mode_moves_most": "O", "moving_O's_metals": "Zn at 1.86 Å (4 O), In at 2.02 Å (4 O), Ga at 2.27 Å (4 O)", "atoms_within_3.5_Å_of_the_moving_O_xyz": "O 0.00 0.00 0.00; Zn -0.50 0.88 1.56; In -0.81 -0.33 -1.82; Ga 0.47 2.12 -0.66; O 1.44 0.90 2.24; O -0.66 1.71 -2.16; O -0.60 2.74 0.81; In 2.87 0.55 0.48; O 2.53 -1.52 0.19; O 0.85 -1.23 -2.65; In -1.49 -2.67 1.01; O 0.29 -2.19 2.40; O -3.20 0.45 -0.57", "imaginary_wavenumber_cm⁻¹": 249}, "end": {"trapped_electrons": {"of_the_highest_filled_level": "In with 5 O has 20% (and gains 0.59 e), In with 4 O has 17% (and gains 0.49 e)", "closest_of_those_metals": "In–In at 2.95 Å, against 3.60 in the perfect film"}, "metals_about_the_emptied_site": "In2Zn"}, "end_over_the_start_eV": {"r²SCAN": -0.38, "HSE06": -0.39, "DD-PBE0": -0.39, "HISS": -0.36, "HSE06, relaxed": -0.39}, "barrier_eV": {"r²SCAN": 1.63, "HSE06": 1.84, "DD-PBE0": 1.94, "HISS": 2.2, "HSE06, relaxed": 1.79}, "barrier's_range_across_methods": {"eV": 0.58, "percent_of_their_mean": 31}, "zero-point_change_eV": -0.05, "rates": {"100 °C": {"prefactor_THz": 280.0, "log10_of_the_rate_per_second": {"DD-PBE0": -11.8, "HISS": -15.3, "HSE06, relaxed": -9.7}, "range_in_decades": 5.6}, "250 °C": {"prefactor_THz": 260.0, "log10_of_the_rate_per_second": {"DD-PBE0": -4.3, "HISS": -6.8, "HSE06, relaxed": -2.8}, "range_in_decades": 4.0}, "400 °C": {"prefactor_THz": 250.0, "log10_of_the_rate_per_second": {"DD-PBE0": -0.1, "HISS": -2.1, "HSE06, relaxed": 1.0}, "range_in_decades": 3.1}}, "notes": ["At the saddle, in r²SCAN and HSE06, the highest filled level lies over the conduction edge or within 0.3 eV of it, so in a larger cell the band may take its electrons."]}]}], "note_on_the_runs": "A run of rough relaxations has up to four, with the time of all and the steps of the longest.", "run_times": ["rough r²SCAN relaxations of a search, in our DFT code, 7 runs (167 atoms): 28 to 368 s each on 8 vCPUs (AMD EPYC).", "rough r²SCAN bands, with their saddles and descents, in our DFT code, 51 runs (167 atoms): 98 to 2,089 s each on 8 vCPUs (AMD EPYC, Intel Xeon).", "r²SCAN saddle search and single point, in our DFT code, 5 runs (167 atoms): 272 to 476 s each on 8 vCPUs (AMD EPYC).", "single points in HSE06, DD-PBE0, HISS, with the search for lower states, in our DFT code, 8 runs (167 atoms): 36 to 321 s each on one H200.", "HSE06 saddle search and single point, in our DFT code, 4 runs (167 atoms): 29 to 59 s each on one H200.", "r²SCAN relaxation and single point, in our DFT code, 4 runs (167 atoms): 201 to 245 s each on 8 vCPUs (AMD EPYC).", "HSE06 relaxation and single point, in our DFT code, 4 runs (167 atoms): 21 to 34 s each on one H200.", "the whole cell's rough r²SCAN force constants, by finite differences, in our DFT code, 6 runs (167 atoms): 159 to 234 s each on one H200.", "the whole cell's rough r²SCAN force constants, by finite differences, in our DFT code, 2 runs (167 atoms): 169 to 188 s each on one H100.", "single points in r²SCAN, HSE06, DD-PBE0, HISS, with the search for lower states, in our DFT code, 4 runs (167 atoms): 40 to 54 s each on one H100."]}